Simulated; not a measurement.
{"material": "Fm-3m BaS(100) on P6₃/mmc MoTe₂(0001)", "family": "junctions of semiconductors and insulators", "design": {"substrate": "MoTe2", "film": "BaS", "fit": 1}, "method": "One abrupt interface between two stoichiometric slabs in vacuum, at 0 K, with the film strained to the substrate. Indices are on the axes of each space group's standard setting. Each crystal was relaxed beforehand in r²SCAN+rVV10 in VASP. The learned potential PET-MAD ranked its faces and endings, and with D3 chose the arrangement, and but for magnetic metals and some other magnets set the film's thinning and inner displacements and each slab's far face, which DFT holds as they are. r²SCAN+rVV10 in our DFT code (PAW, 480 eV, dipole correction) relaxed up to 6 Å on each side of the interface, and the same atoms of each slab alone, for up to three pairs of endings. The values are those of the pair with the highest work of separation less the cost of its two cuts, which is the potential's less what the bare slabs gain in DFT. Band edges are those of the unstrained bulk crystals in HSE06, plus any spin–orbit shift from r²SCAN in VASP, lined up by the atoms' potentials in each slab's middle, and followed to the interface along any field there.", "check_against_measurements": {"summary": "The valence offsets were compared with published measurements on 103 pairs, whatever face was measured, and the conduction offsets on 40, many of them derived from measured gaps. They were 0.91 and 0.93 eV off (root mean square). Half of the valence offsets were within 0.38 eV, but 19 missed by over 1 eV, and the worst by 3.9 eV. Sorted afterwards, those with a face that is said to be made neutral by a partly filled plane, or with a warning of a field, did no better than predicting no change, and those with a gap of over 6 eV were about 1.2 eV off. The work and the dipole are unchecked. About a fifth of the library was added after this comparison: most of its magnets, ordered alloys and semimetals, every crystal of over 24 atoms, and those with Pr, Nd or a noble gas.", "properties": {"valence offset": {"bar": "missed, with a mean error in a change of 0.92 eV, against a bar of 0.35 and 1.76 for predicting no change", "least_change_taken_as_resolved": "0.95 eV"}, "conduction offset": {"bar": "missed, with a mean error in a change of 0.70 eV, against a bar of 0.35 and 1.42 for predicting no change", "least_change_taken_as_resolved": "0.95 eV"}}}, "known_limit": "Our DFT code often warns that a k-mesh, which is shifted off Γ, lacks the crystal's symmetry. For 107 bulk crystals with that warning, the HSE06 gaps were within 0.1 eV of VASP's. Its effect on the slabs is untested.", "warnings": ["Nothing tests how far the two crystals would react in time, or whether this interface could be grown. Other faces, endings or oxygen contents can give very different values."], "substrate": {"formula": "MoTe2", "space_group": "P6_3/mmc", "lattice_lengths_A": [3.546, 3.546, 14.239], "face": "(0001)", "cells_in_the_ending": 1, "outer_planes_before_relaxing": "Te, Mo at 1.8 Å", "on_the_relaxed_bare_face": "each element's outermost atom lies at a depth of 0.0 Å for Te and 1.8 Å for Mo", "hse06_gap_eV": 1.21, "r2scan_rvv10_gap_without_spin_orbit_coupling_eV": 0.9, "spin_orbit_coupling_included": true, "bare_ionisation_energy_eV": 5.14, "bare_electron_affinity_eV": 3.93}, "film": {"formula": "BaS", "space_group": "Fm-3m", "lattice_lengths_A": [6.388, 6.388, 6.388], "face": "(100)", "cells_in_the_ending": 1, "outer_planes_before_relaxing": "BaS, BaS at 3.2 Å", "on_the_relaxed_bare_face": "each element's outermost atom lies at a depth of 0.0 Å for Ba and 0.0 Å for S", "note": "The lattice lengths are the unstrained crystal's, and the bare levels the strained film's.", "hse06_gap_eV": 3.07, "r2scan_rvv10_gap_without_spin_orbit_coupling_eV": 2.5, "spin_orbit_coupling_included": true, "bare_ionisation_energy_eV": 4.78, "bare_electron_affinity_eV": 1.72}, "fit": "5 cells of BaS(100) on 9 of MoTe₂(0001), with [001] along [1-100], in 98.0 Å² and 168 atoms; the film is strained by −0.1% and −3.9% in the plane and +1.0% along its normal", "values": {"valence_offset_eV": -0.02, "conduction_offset_eV": 1.83, "work_of_separation_J_per_m2": 0.37, "shortest_distance_across_A": 3.78, "interface_dipole_eV": -0.38, "alignment": "between types I and II, as the two valence edges are nearly level"}, "standard_errors": {}, "definitions": {"valence_offset_eV": "The film's valence edge less the substrate's.", "conduction_offset_eV": "The film's conduction edge less the substrate's.", "work_of_separation_J_per_m2": "The energy to part the interface into two relaxed slabs, with the film still strained.", "shortest_distance_across_A": "The shortest distance between an atom of the substrate and one of the film.", "interface_dipole_eV": "How far joining raises the film's levels against the substrate's, from where a common vacuum level puts them."}, "search": ["the learned potential PET-MAD, with D3's dispersion, relaxed 32 placings, and has a work of separation of 0.47 J/m² for this one", "MoTe₂ ends, before relaxing and in one cell of its face, in Te, Mo at 1.8 Å", "BaS ends, before relaxing and in one cell of its face, in BaS, BaS at 3.2 Å"], "other_endings": [], "bonding": "shortest distance across 3.78 Å (Ba–Te, the film's atom first); contacts within 1.17 times their covalent radii and 0.7 Å of both atoms' shortest: Ba–Te 9.2 per nm² at 3.78–4.02 Å", "structure": {"cell_A": [[0.0, 6.142, 0.0], [-15.956, -3.071, 0.0], [0.0, 0.0, 57.6]], "symbols": "Te Mo Te Te Mo Te Te Mo Te Te Mo Te Te Mo Te Te Mo Te Te Mo Te Te Mo Te Te Mo Te Te Mo Te Te Mo Te Te Mo Te Te Mo Te Te Mo Te Te Mo Te Te Mo Te Te Mo Te Te Mo Te Te Mo Te Te Mo Te Te Mo Te Te Mo Te Te Mo Te Te Mo Te Te Mo Te Te Mo Te Te Mo Te Te Mo Te Te Mo Te Te Mo Te Te Mo Te Te Mo Te Te Mo Te Te Mo Te Te Mo Te Te Mo Te Ba S Ba S Ba S Ba S Ba S Ba S Ba S Ba S Ba S Ba S Ba S Ba S Ba S Ba S Ba S Ba S Ba S Ba S Ba S Ba S Ba S Ba S Ba S Ba S Ba S Ba S Ba S Ba S Ba S Ba S", "substrate_atoms": 108, "positions_from_the_learned_potential_A": [[-12.42, 1.02, 6.62], [-14.19, 2.05, 8.41], [-12.42, 1.02, 10.2], [-14.18, 2.05, 13.68], [-12.41, 1.02, 15.48], [-14.18, 2.05, 17.27], [-12.41, 1.02, 20.8], [-14.18, 2.05, 22.6], [-12.41, 1.02, 24.39], [-14.17, 2.03, 27.88], [-12.4, 1.02, 29.68], [-14.18, 2.03, 31.47], [-8.87, 1.02, 6.62], [-10.64, 2.05, 8.41], [-8.87, 1.02, 10.2], [-10.64, 2.05, 13.68], [-8.86, 1.02, 15.48], [-10.64, 2.05, 17.27], [-8.86, 1.02, 20.8], [-10.64, 2.05, 22.6], [-8.86, 1.02, 24.39], [-10.62, 2.03, 27.88], [-8.86, 1.0, 29.68], [-10.62, 2.03, 31.47], [-10.64, -2.05, 6.62], [-12.42, -1.02, 8.41], [-10.64, -2.05, 10.2], [-12.41, -1.02, 13.68], [-10.64, -2.05, 15.48], [-12.41, -1.02, 17.27], [-10.64, -2.05, 20.8], [-12.41, -1.02, 22.6], [-10.64, -2.05, 24.39], [-12.39, -1.04, 27.88], [-10.62, 4.08, 29.68], [-12.4, -1.04, 31.45], [-5.32, 1.02, 6.62], [-7.1, 2.05, 8.41], [-5.32, 1.02, 10.2], [-7.09, 2.05, 13.68], [-5.32, 1.02, 15.48], [-7.09, 2.05, 17.27], [-5.32, 1.02, 20.8], [-7.09, 2.05, 22.6], [-5.32, 1.02, 24.39], [-7.08, 2.03, 27.88], [-5.31, 1.01, 29.68], [-7.09, 2.03, 31.46], [-7.1, 4.09, 6.62], [-8.87, -1.02, 8.41], [-7.1, 4.09, 10.2], [-8.86, -1.02, 13.68], [-7.09, 4.09, 15.48], [-8.86, -1.02, 17.27], [-7.09, 4.09, 20.8], [-8.86, -1.02, 22.6], [-7.09, 4.09, 24.39], [-8.85, -1.05, 27.88], [-7.07, 4.07, 29.68], [-8.84, -1.04, 31.46], [-1.78, 1.02, 6.62], [-3.55, 2.05, 8.41], [-1.78, 1.02, 10.2], [-3.55, 2.05, 13.68], [-1.77, 1.02, 15.48], [-3.55, 2.05, 17.27], [-1.77, 1.02, 20.8], [-3.55, 2.05, 22.6], [-1.77, 1.02, 24.39], [-3.53, 2.03, 27.88], [-1.76, 1.0, 29.68], [-3.53, 2.03, 31.45], [-3.55, 4.09, 6.62], [-5.33, -1.02, 8.41], [-3.55, 4.09, 10.2], [-5.32, 5.12, 13.68], [-3.55, 4.09, 15.48], [-5.32, 5.12, 17.27], [-3.55, 4.09, 20.8], [-5.32, 5.12, 22.6], [-3.55, 4.09, 24.39], [-5.3, 5.1, 27.88], [-3.53, 4.09, 29.68], [-5.31, 5.1, 31.47], [-14.19, -2.05, 6.62], [-0.01, 2.05, 8.41], [-14.19, -2.05, 10.2], [-15.96, -1.02, 13.68], [-14.18, -2.05, 15.48], [-15.96, -1.02, 17.27], [-14.18, -2.05, 20.8], [-15.96, -1.02, 22.6], [-14.18, -2.05, 24.39], [-15.94, -1.05, 27.88], [-14.17, -2.07, 29.67], [-15.94, -1.04, 31.45], [-0.0, 4.09, 6.62], [-1.78, 5.12, 8.41], [-0.01, 4.09, 10.2], [-1.77, 5.12, 13.68], [0.0, 4.09, 15.48], [-1.77, 5.12, 17.27], [0.0, 4.09, 20.8], [-1.77, 5.12, 22.6], [0.0, 4.09, 24.39], [-1.76, 5.1, 27.88], [-15.94, 1.01, 29.68], [-1.75, 5.1, 31.47], [-12.72, 3.55, 50.98], [-12.72, 0.48, 50.96], [-12.72, 0.49, 47.81], [-12.73, 3.56, 47.82], [-12.73, 3.55, 44.58], [-12.73, 0.48, 44.58], [-12.73, 0.48, 41.35], [-12.73, 3.55, 41.35], [-12.73, 3.56, 38.11], [-12.73, 0.49, 38.13], [-12.73, 0.49, 34.89], [-12.73, 3.56, 35.01], [-3.15, 0.48, 50.98], [-3.15, 3.55, 50.96], [-3.15, 3.56, 47.81], [-3.15, 0.49, 47.82], [-3.16, 0.48, 44.58], [-3.16, 3.55, 44.58], [-3.16, 3.55, 41.35], [-3.16, 0.48, 41.35], [-3.16, 0.48, 38.11], [-3.15, 3.56, 38.13], [-3.16, 3.56, 34.89], [-3.16, 0.49, 35.01], [-15.92, 0.48, 50.98], [-15.92, -2.59, 50.96], [-15.91, -2.59, 47.81], [-15.92, 0.49, 47.82], [-15.92, 0.48, 44.58], [-15.92, -2.59, 44.58], [-15.92, -2.59, 41.35], [-15.92, 0.48, 41.35], [-15.92, 0.48, 38.11], [-15.92, -2.58, 38.13], [-15.92, -2.59, 34.89], [-15.92, 0.49, 35.02], [-9.53, 0.48, 50.98], [-9.53, 3.55, 50.96], [-9.53, 3.56, 47.81], [-9.54, 0.49, 47.82], [-9.54, 0.48, 44.58], [-9.54, 3.55, 44.58], [-9.54, 3.55, 41.35], [-9.54, 0.48, 41.35], [-9.54, 0.48, 38.11], [-9.54, 3.56, 38.13], [-9.54, 3.56, 34.9], [-9.54, 0.49, 35.01], [-6.34, 3.55, 50.98], [-6.34, 0.48, 50.96], [-6.34, 0.49, 47.81], [-6.35, 3.56, 47.82], [-6.35, 3.55, 44.58], [-6.35, 0.48, 44.58], [-6.35, 0.48, 41.35], [-6.35, 3.55, 41.35], [-6.35, 3.55, 38.11], [-6.35, 0.49, 38.13], [-6.34, 0.49, 34.89], [-6.35, 3.56, 35.02]], "relaxed_positions_A": [[-12.42, 1.02, 6.62], [-14.19, 2.05, 8.41], [-12.42, 1.02, 10.2], [-14.18, 2.05, 13.68], [-12.41, 1.02, 15.48], [-14.18, 2.05, 17.27], [-12.41, 1.02, 20.8], [-14.18, 2.05, 22.6], [-12.41, 1.02, 24.39], [-14.18, 2.03, 27.89], [-12.41, 1.02, 29.68], [-14.18, 2.03, 31.48], [-8.87, 1.02, 6.62], [-10.64, 2.05, 8.41], [-8.87, 1.02, 10.2], [-10.64, 2.05, 13.68], [-8.86, 1.02, 15.48], [-10.64, 2.05, 17.27], [-8.86, 1.02, 20.8], [-10.64, 2.05, 22.6], [-8.86, 1.02, 24.39], [-10.63, 2.03, 27.89], [-8.86, 1.0, 29.68], [-10.63, 2.03, 31.48], [-10.64, -2.05, 6.62], [-12.42, -1.02, 8.41], [-10.64, -2.05, 10.2], [-12.41, -1.02, 13.68], [-10.64, -2.05, 15.48], [-12.41, -1.02, 17.27], [-10.64, -2.05, 20.8], [-12.41, -1.02, 22.6], [-10.64, -2.05, 24.39], [-12.4, -1.04, 27.89], [-10.63, 4.08, 29.68], [-12.4, -1.04, 31.46], [-5.32, 1.02, 6.62], [-7.1, 2.05, 8.41], [-5.32, 1.02, 10.2], [-7.09, 2.05, 13.68], [-5.32, 1.02, 15.48], [-7.09, 2.05, 17.27], [-5.32, 1.02, 20.8], [-7.09, 2.05, 22.6], [-5.32, 1.02, 24.39], [-7.09, 2.03, 27.89], [-5.32, 1.01, 29.68], [-7.1, 2.02, 31.48], [-7.1, 4.09, 6.62], [-8.87, -1.02, 8.41], [-7.1, 4.09, 10.2], [-8.86, -1.02, 13.68], [-7.09, 4.09, 15.48], [-8.86, -1.02, 17.27], [-7.09, 4.09, 20.8], [-8.86, -1.02, 22.6], [-7.09, 4.09, 24.39], [-8.85, -1.04, 27.89], [-7.08, 4.07, 29.68], [-8.85, -1.05, 31.48], [-1.78, 1.02, 6.62], [-3.55, 2.05, 8.41], [-1.78, 1.02, 10.2], [-3.55, 2.05, 13.68], [-1.77, 1.02, 15.48], [-3.55, 2.05, 17.27], [-1.77, 1.02, 20.8], [-3.55, 2.05, 22.6], [-1.77, 1.02, 24.39], [-3.54, 2.03, 27.89], [-1.77, 1.0, 29.68], [-3.54, 2.03, 31.46], [-3.55, 4.09, 6.62], [-5.33, -1.02, 8.41], [-3.55, 4.09, 10.2], [-5.32, 5.12, 13.68], [-3.55, 4.09, 15.48], [-5.32, 5.12, 17.27], [-3.55, 4.09, 20.8], [-5.32, 5.12, 22.6], [-3.55, 4.09, 24.39], [-5.31, 5.1, 27.89], [-3.53, 4.09, 29.68], [-5.31, 5.1, 31.48], [-14.19, -2.05, 6.62], [-0.01, 2.05, 8.41], [-14.19, -2.05, 10.2], [-15.96, -1.02, 13.68], [-14.18, -2.05, 15.48], [-15.96, -1.02, 17.27], [-14.18, -2.05, 20.8], [-15.96, -1.02, 22.6], [-14.18, -2.05, 24.39], [-15.95, -1.05, 27.89], [-14.17, -2.07, 29.68], [-15.95, -1.05, 31.47], [-0.0, 4.09, 6.62], [-1.78, 5.12, 8.41], [-0.01, 4.09, 10.2], [-1.77, 5.12, 13.68], [0.0, 4.09, 15.48], [-1.77, 5.12, 17.27], [0.0, 4.09, 20.8], [-1.77, 5.12, 22.6], [0.0, 4.09, 24.39], [-1.76, 5.1, 27.89], [-15.95, 1.0, 29.69], [-1.76, 5.1, 31.48], [-12.72, 3.56, 50.96], [-12.72, 0.49, 50.94], [-12.72, 0.49, 47.79], [-12.73, 3.57, 47.8], [-12.73, 3.56, 44.56], [-12.73, 0.49, 44.56], [-12.73, 0.49, 41.33], [-12.73, 3.56, 41.33], [-12.73, 3.56, 38.11], [-12.73, 0.49, 38.1], [-12.73, 0.5, 34.91], [-12.73, 3.56, 34.97], [-3.15, 0.49, 50.96], [-3.15, 3.56, 50.94], [-3.15, 3.56, 47.79], [-3.15, 0.5, 47.8], [-3.15, 0.49, 44.56], [-3.15, 3.56, 44.56], [-3.15, 3.56, 41.33], [-3.15, 0.49, 41.33], [-3.16, 0.49, 38.11], [-3.15, 3.56, 38.1], [-3.15, 3.57, 34.91], [-3.15, 0.49, 34.97], [-15.91, 0.49, 50.96], [-15.91, -2.58, 50.94], [-15.91, -2.58, 47.79], [-15.92, 0.5, 47.8], [-15.92, 0.49, 44.56], [-15.92, -2.58, 44.56], [-15.92, -2.58, 41.33], [-15.92, 0.49, 41.33], [-15.92, 0.49, 38.12], [-15.92, -2.58, 38.1], [-15.92, -2.58, 34.93], [-15.92, 0.5, 34.98], [-9.53, 0.49, 50.96], [-9.53, 3.56, 50.94], [-9.53, 3.56, 47.79], [-9.54, 0.5, 47.8], [-9.54, 0.49, 44.56], [-9.54, 3.56, 44.56], [-9.54, 3.56, 41.33], [-9.54, 0.49, 41.33], [-9.54, 0.49, 38.11], [-9.54, 3.56, 38.1], [-9.54, 3.56, 34.92], [-9.54, 0.49, 34.97], [-6.34, 3.56, 50.96], [-6.34, 0.49, 50.94], [-6.34, 0.49, 47.79], [-6.34, 3.57, 47.8], [-6.35, 3.56, 44.56], [-6.35, 0.49, 44.56], [-6.35, 0.49, 41.33], [-6.35, 3.56, 41.33], [-6.35, 3.56, 38.11], [-6.35, 0.49, 38.1], [-6.35, 0.49, 34.92], [-6.35, 3.57, 34.97]], "largest_force_eV_per_A": 0.044}, "run_times": ["structure search with the learned potential PET-MAD and D3 (168 atoms): 154 s on 16 vCPUs (AMD EPYC).", "r²SCAN+rVV10 potentials and edges of a bulk crystal in our DFT code, 2 runs (2 to 6 atoms): 4 to 5 s each on 16 vCPUs (AMD EPYC).", "HSE06 band edges of a bulk crystal in our DFT code, 2 runs (2 to 6 atoms): 8 to 31 s each on 16 vCPUs (AMD EPYC, Intel Xeon).", "r²SCAN+rVV10 relaxation of a slab in our DFT code, 3 runs (60 to 168 atoms): 37 to 1,589 s each on 16 vCPUs (AMD EPYC, Intel Xeon).", "r²SCAN+rVV10 single point of a slab in our DFT code, 3 runs (60 to 168 atoms): 32 to 1,113 s each on 16 vCPUs (AMD EPYC, Intel Xeon)."]}